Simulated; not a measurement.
{"property": "local vibrational modes of a defect", "host": "α-quartz SiO₂", "formula": "SiO2", "defect": "Ga on a site of Si paired with P on a site of Si", "symbol": "Ga_Si–P_Si", "charge": "0", "space_group_of_the_host": "P3_221", "series": ["Local modes of P on a site of Si paired with another defect, in α-quartz SiO₂", "Local modes of Ga_Si–P_Si in α-quartz SiO₂, by charge", "Local modes of Ga_Si–P_Si(0) across hosts"], "method": "Every value is calculated by DFT, and not measured, in the plane-wave PAW program VASP 6.6.1, and is in the meta-GGA r²SCAN unless it's under another method's name. The cell has 72 sites, on the lattice of r²SCAN in our DFT code, with one mean-value k-point, a cutoff of 500 eV and the PAW files Ga_d_GW, O_GW_new, P_GW and Si. Each run began with a rough one in PBEsol. The form and spin that it starts from were the lowest at this charge in HSE06, in a search of many sites, shapes and spins in our DFT code, on an earlier build, in which this charge is stable for some Fermi levels. That leaves out states whose carrier spreads into the host's bands. Such a search misses a lower form in about 4% of cases. r²SCAN relaxed that start, and moved the light atom (P#1) by ±0.02 Å along three axes. The other force constants began as the perfect supercell's in r²SCAN, with guessed springs for new bonds. Those that a local mode needs were then calculated, by further moves along it, until at least 95% of it lay along calculated moves. That analysis is by our own code. To compare methods, the screened hybrid HSE06 and the GGAs PBEsol and RPBE were each set to relax the defect in that cell, and to move one light atom there along its stiffest axis. All keep that one lattice. Each method's own would change its values. There is no dispersion term, spin–orbit coupling, temperature or zero-point expansion of the lattice.", "lab_check": "For modes of heavier atoms, r²SCAN passed a check against 45 measured lines in semiconductors, with none in an oxide. It found no mode for one. Its harmonic values of the rest were 2.0% off on average and 9% at worst, and its changes between defects in one host were 8% off, with the right sign in 269 of the 270 that were over 3%. HSE06 was about 2% off, and PBEsol and RPBE 3 to 4% too low. Over both H and heavier atoms, 45 isotope shifts were 4.6% off. Most of the measured lines were read in abstracts, reviews and tables, and no mode in a gap of the host's bands was among them.", "known_error": "In 95 defects in oxides, nitrides and other crystals with wide gaps, a cell of about twice this size changed local modes by 0.5% on average and 2.6% at most, but for one that relaxed otherwise. A 2×2×2 k-mesh changed those of about 120 defects by 0.2% on average and 3% at most. Harder PAW files at 950 eV changed 115 defects' modes by 0.5% on average and 7% at most. Moving every atom changed three defects' by at most 0.2%. A mode near a band's edge can count as local in one cell and not in another, and one can be missed if it's weakly localised, above all in a gap, or if it lies mostly on a displaced neighbour. Under 1,000 cm⁻¹ HSE06's values, which come from its forces, are now and then rough. ", "definitions": "A local mode here lies outside the perfect crystal's phonon bands (over 1% above their top, or in a gap and 2.5% clear of them), and has at least 30% of its kinetic energy on the light atoms and their neighbours. The defect's other atoms may have modes of their own, which are given apart, and only where they were calculated and lie over 2% above the bands. The point group is that of the atoms within about 3 Å of the defect, to 0.05 Å. Modes that it makes degenerate are given as one, at their mean, since the cell's shape and its k-points can split them, and can lower the point group too. Wavenumbers are harmonic unless they're called anharmonic, and are for each element's commonest isotope. Whether a mode shows in infrared absorption or Raman scattering isn't calculated. A light atom's force constants and own wavenumbers are with every other atom held, along its three principal axes, and aren't lines of a spectrum. Its quartiles are those of the wavenumbers among which its kinetic energy along that axis is shared once all atoms move. Inside the host's bands these are rough, since they rest mostly on the perfect crystal's force constants, and are no sharp lines. A small v is a vacancy.", "structure_in_r²SCAN": {"shape": "One Ga lies on a 4-fold site of Si, with 4 O at 1.78 to 1.90 Å. One P lies on a 4-fold site of Si, with 4 O at 1.49 to 1.55 Å. Those two atoms are 3.18 Å apart.", "point_group": "C1", "atoms_Å": {"P#1": "0.000 0.000 0.000", "O#2": "-0.462 1.323 -0.514", "O#3": "1.394 0.178 0.630", "O#4": "0.098 -1.065 -1.119", "O#5": "-0.951 -0.566 1.087", "Ga#6": "-1.560 2.014 -1.905"}, "largest_force_left_eV/Å": 0.007}, "electrons_in_r²SCAN": {"net_spin_μB": 0, "least_gap_within_one_spin_at_the_k_point_eV": 6.55, "energies_of_other_net_spins_above_it_unrelaxed_eV": {"2 μB": 6.69}}, "top_of_the_host's_phonon_bands_in_r²SCAN": "1226 cm⁻¹, from the force constants of a perfect cell of 144 sites. Those lack the long-range field of the longest longitudinal optical waves, which may lie higher, or in a gap. Without that field a gap among the optical bands can also close, and a mode in it then isn't listed.", "local_modes": "In r²SCAN none was found about P#1, whose motion is shared among the host's own modes, or only weakly localised.", "light_atoms_in_r²SCAN": [{"atom": "P#1", "neighbours_Å": {"O#2": 1.492, "O#3": 1.54, "O#4": 1.548, "O#5": 1.552}, "principal_axes": [{"axis": "-0.45 0.82 -0.34", "force_constant_eV/Å²": 78.4, "own_wavenumber_cm⁻¹": 830, "quartiles_cm⁻¹": [350, 670, 1240]}, {"axis": "0.89 0.46 -0.05", "force_constant_eV/Å²": 60.4, "own_wavenumber_cm⁻¹": 728, "quartiles_cm⁻¹": [290, 750, 810]}, {"axis": "-0.11 0.33 0.94", "force_constant_eV/Å²": 59.6, "own_wavenumber_cm⁻¹": 723, "quartiles_cm⁻¹": [380, 650, 830]}]}], "own_wavenumber_of_P#1_along_its_stiffest_axis": {"by_method_cm⁻¹": {"r²SCAN": 830, "HSE06": 842, "PBEsol": 810, "RPBE": 801}, "methods'_range_as_%_of_their_mean": 5.1}, "bonds_by_method_Å": {"mean from P#1 to O#2, O#3, O#4 and O#5": {"r²SCAN": 1.533, "HSE06": 1.529, "PBEsol": 1.543, "RPBE": 1.552}}, "host_crystal": {"primitive_cell_Å": ["4.9192 0.0000 0.0000", "-2.4596 4.2602 0.0000", "0.0000 0.0000 5.4160"], "supercell_matrices": {"72 sites": [[-1, -2, -1], [1, 2, -1], [2, 0, -1]]}}, "run_times": ["r²SCAN relaxation, force constants and local modes, in VASP, in the small cell (72 atoms): 3,141 s on 16 vCPUs (AMD EPYC).", "HSE06 relaxation and displacements, in VASP, in the small cell (72 atoms): 1,523 s on 16 vCPUs (AMD EPYC).", "PBEsol relaxation and displacements, in VASP, in the small cell (72 atoms): 330 s on 16 vCPUs (AMD EPYC).", "RPBE relaxation and displacements, in VASP, in the small cell (72 atoms): 434 s on 16 vCPUs (AMD EPYC).", "r²SCAN single point at another spin, in VASP, in the small cell (72 atoms): 239 s on 16 vCPUs (Intel Xeon)."]}